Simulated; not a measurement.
{"property": "segregation of a dopant, solute or vacancy to a planar fault", "host": "SiC", "host_structure": "zinc-blende", "fault": "extrinsic stacking fault on (1 1 1)", "guest": "N on a site of Si, at a charge of +1", "series": ["Guests on sites of Si at the extrinsic stacking fault on (1 1 1) in zinc-blende SiC"], "definition": "A segregation energy is that of the cell with the guest at a site, less that with it at the reference, 11.6 Å from the fault's middle. A negative one means that the fault binds the guest. The cell has a uniform background of opposite charge, and no free carriers. The record is for this charge alone, which needn't be the stable one. The fault is polar: in r²SCAN an electron's potential energy steps by +0.253 eV across it, as the height rises towards the cation face. So a positive guest lies 0.253 eV higher anywhere below the fault, until free carriers screen the step. Its energies are shifted to count from the crystal on the other side, with the repeated cell's own field taken out. Every method takes r²SCAN's step, so they agree more than they otherwise would.", "method": "r²SCAN, with plane waves and PAW, in a fixed periodic cell of 240 sites, in which the faults lie 25 Å apart and the guest 10.7 Å from its images. The learned potential PET-MAD, which knows no charge, relaxed 24 starts, with the guest or its neighbours pushed off each site. r²SCAN relaxed every atom, from each ideal site, shaken and without symmetry. The plane waves faded out smoothly about a cutoff of 510 eV, with Gaussian smearing of 0.01 eV, and energies are taken to zero width. The k-mesh was 2×2×1, shifted off Γ. The DFT code's search for lower electronic states ran on each final structure, and included magnetic ones. HSE06 and PBEsol repeated the main sites as single points on r²SCAN's structures, at 480 and 480 eV. The structures were scaled by 1.000 for PBEsol, which brings the pure host to that functional's own volume. There is no spin–orbit coupling, and no vibration or temperature. Neighbours are listed out to 2.30 Å, or to 1.22 times the nearest one's distance if that is more.", "known_errors": "No segregation energy has been checked against a measurement. Wider or longer cells moved ten guests' energies by 0.003 eV (3%) on average, and at most by 0.019. A search with about three times the starts, and harder shakes, changed one of 32 cases drawn at random by over 0.01 eV: an interstitial H, by 0.08. None of those guests had a lone pair.", "segregation_energy_on_the_site_nearest_the_fault's_middle_eV": {"r2SCAN": 0.147, "HSE06": 0.142, "PBEsol": 0.141}, "agreement": "The methods agree on the sign. They span 0.006, or 4% of their mean size.", "lowest_site_near_the_fault": {"height_ang": 4.09, "segregation_energy_eV": {"r2SCAN": 0.002, "HSE06": -0.006, "PBEsol": -0.003}}, "sites": [{"height_ang": -0.95, "segregation_energy_eV": {"r2SCAN": 0.147, "HSE06": 0.142, "PBEsol": 0.141}, "r2SCAN": {"without_the_guest": {"stacking": "cubic", "neighbours_ang": "4 C at 1.885", "bader_charge_e": 2.9}, "neighbours_ang": "4 C at 1.680", "move_off_the_site_ang": 0.0, "bader_charge_e": -0.61, "gap_on_a_mesh_that_misses_the_band_edges_eV": 1.94}}, {"height_ang": 1.57, "segregation_energy_eV": {"r2SCAN": 0.147, "HSE06": 0.146, "PBEsol": 0.152}, "r2SCAN": {"without_the_guest": {"stacking": "hexagonal", "neighbours_ang": "3 C at 1.888, 1 C at 1.893", "bader_charge_e": 2.88}, "neighbours_ang": "3 C at 1.682, 1 C at 1.716", "move_off_the_site_ang": 0.02, "bader_charge_e": -0.61, "gap_on_a_mesh_that_misses_the_band_edges_eV": 2.07}}, {"height_ang": -3.47, "segregation_energy_eV": {"r2SCAN": 0.268}, "r2SCAN": {"without_the_guest": {"stacking": "hexagonal", "neighbours_ang": "3 C at 1.888, 1 C at 1.893", "bader_charge_e": 2.88}, "neighbours_ang": "3 C at 1.682, 1 C at 1.715", "move_off_the_site_ang": 0.01, "bader_charge_e": -0.61, "gap_on_a_mesh_that_misses_the_band_edges_eV": 1.96}}, {"height_ang": 4.09, "segregation_energy_eV": {"r2SCAN": 0.002, "HSE06": -0.006, "PBEsol": -0.003}, "r2SCAN": {"without_the_guest": {"stacking": "cubic", "neighbours_ang": "4 C at 1.885", "bader_charge_e": 2.9}, "neighbours_ang": "4 C at 1.679", "move_off_the_site_ang": 0.0, "bader_charge_e": -0.61, "gap_on_a_mesh_that_misses_the_band_edges_eV": 2.1}}, {"height_ang": -11.01, "segregation_energy_eV": {"r2SCAN": 0.253}, "r2SCAN": {"without_the_guest": {"stacking": "cubic", "neighbours_ang": "4 C at 1.886", "bader_charge_e": 2.89}, "neighbours_ang": "1 C at 1.680, 3 C at 1.689", "move_off_the_site_ang": 0.0, "bader_charge_e": -0.61, "gap_on_a_mesh_that_misses_the_band_edges_eV": 1.91}}, {"height_ang": 11.64, "role": "the reference", "stands_at_eV": 0.0, "r2SCAN": {"without_the_guest": {"stacking": "cubic", "neighbours_ang": "4 C at 1.886", "bader_charge_e": 2.89}, "neighbours_ang": "1 C at 1.680, 3 C at 1.689", "move_off_the_site_ang": 0.0, "bader_charge_e": -0.61, "gap_on_a_mesh_that_misses_the_band_edges_eV": 1.95}}], "clean_fault_r2SCAN": {"energy_mJ_per_m2": -1.5, "expansion_along_the_normal_ang": 0.015, "volume_for_each_site_ang3": 10.34}, "perfect_crystal_r2SCAN": {"space_group": "F-43m (216)", "unstrained_cell_to_which_the_indices_refer": {"a_ang": 4.356, "b_ang": 4.356, "c_ang": 4.356, "alpha": 90.0, "beta": 90.0, "gamma": 90.0}, "bulk_modulus_at_fixed_shape_and_sites_GPa": 227, "unstrained_gap_eV": 1.72}, "structures_r2SCAN": {"about": "The atoms are those nearest the guest, in Å from it, with z along the fault's normal.", "cell_ang": [[9.241, -5.336, 0.0], [0.0, 10.671, 0.0], [0.0, 0.0, 25.167]], "at_a_height_of_-0.95_ang": ["N 0.000 0.000 0.000", "C -1.370 -0.791 -0.562", "C 1.370 -0.791 -0.562", "C 0.000 1.582 -0.562", "C 0.000 0.000 1.682", "Si -3.046 0.032 0.017", "Si 1.545 0.892 2.470", "Si 1.551 2.622 0.017", "Si 3.047 0.032 0.017", "Si -1.495 -2.654 0.017", "Si 0.000 -1.784 2.470", "Si 1.496 -2.654 0.017", "Si -1.545 0.892 2.470", "Si -1.551 2.622 0.017", "Si -1.503 -0.868 -2.512", "Si 1.504 -0.868 -2.512", "Si 0.000 1.736 -2.512", "C 0.000 0.000 -3.176"], "at_the_reference": ["N 0.000 0.000 0.000", "C 0.000 0.000 1.680", "C 1.378 0.796 -0.564", "C 0.000 -1.592 -0.564", "C -1.379 0.796 -0.564", "Si -1.545 -0.892 2.463", "Si 1.545 -0.892 2.463", "Si 0.000 1.784 2.463", "Si 1.499 0.865 -2.508", "Si 0.000 -1.731 -2.508", "Si -1.499 0.865 -2.508", "Si 1.497 2.654 0.017", "Si 3.047 -0.031 0.017", "Si -1.550 -2.624 0.016", "Si 1.550 -2.624 0.016", "Si -3.048 -0.031 0.017", "Si -1.497 2.654 0.017"]}, "run_times": ["r²SCAN relaxation of the perfect crystal, in the DFT code (2 atoms): 8 s on 8 vCPUs (AMD EPYC).", "r²SCAN relaxation of a fault, with single points of it and of the perfect crystal, in the DFT code, 2 runs (20 to 38 atoms): 52 to 78 s each on 16 vCPUs (AMD EPYC, Intel Xeon 6975P-C).", "a search of a guest's sites and forms on the learned potential PET-MAD (240 atoms): 159 s on 16 vCPUs (Intel Xeon).", "r²SCAN runs of the wide cell without a guest, in the DFT code, 2 runs (240 atoms): 20 to 117 s each on 16 vCPUs (AMD EPYC 9755).", "r²SCAN relaxation and single point of a guest at one site, in the DFT code, 6 runs (240 atoms): 161 to 309 s each on 16 vCPUs (AMD EPYC, Intel Xeon).", "HSE06 single points on r²SCAN's structures, in the DFT code (240 atoms): 2,482 s on 32 vCPUs (AMD EPYC 9755).", "PBEsol search for the perfect crystal's volume, in the DFT code (2 atoms): 3 s on 8 vCPUs (AMD EPYC).", "PBEsol single points on r²SCAN's structures, in the DFT code, 4 runs (240 atoms): 68 to 156 s each on 16 vCPUs (AMD EPYC, Intel Xeon)."]}